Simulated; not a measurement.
{"subject": "Segregation of H to the Σ5 (310)[001] symmetric tilt boundary of Cu (fcc)", "series": ["Guests at the Σ5 (310)[001] symmetric tilt boundary of Cu (fcc), in which the guest changes", "H at the grain boundaries of Cu (fcc), in which the boundary changes", "H at the Σ5 (310)[001] symmetric tilt boundary of fcc metals, in which the host changes"], "method": "Plane-wave PAW r²SCAN, at a cutoff of 510 eV, with no spin–orbit coupling, zero-point energy or entropy. The periodic cell has 160 sites and one guest for every 0.81 nm² of the boundary, 9.1 Å from its images. Its size is fixed, and its second boundary, whose atoms are held, is 11.6 Å away. The learned potential PET-MAD proposed forms at the boundary from 54 starts. r²SCAN relaxed 8 of those forms, mostly the likeliest to be lowest. The perfect crystal, in a cell of 108 sites, was searched likewise. The starts had the guest both on sites and in holes, and an atom that it replaces goes to the perfect crystal. A guest beside a vacancy wasn't tried, and a large one may lie lower there. Relaxations ran to 0.015 eV/Å, looser than the program's default, on 4 k-points with a Gaussian smearing of 0.25 eV. Each energy is a single point on 32 k-points, at a smearing of 0.15 eV, with a search for lower electronic states, extrapolated to no smearing. In those the program solves a few k-points and interpolates to the rest, which isn't its default, and the search's trials take a coarser mesh. The other cells' meshes are about as dense. The other methods are such single points on r²SCAN's lowest structures, scaled to their own volume of Cu: PBEsol (480 eV, lengths × 0.9964) and RPBE (480 eV, lengths × 1.0269). Neighbours are an element's atoms up to 1.25 times as far as its nearest. A segregation energy is a form's energy less that of the guest's lowest form in the perfect crystal, so a negative one means that the boundary binds it. Whether the guest would dissolve or precipitate isn't tested.", "known_errors": "In our tests on 14 cases in metals, twice the area moved the lowest segregation energy by 0.04 eV on average (6% of the mean size, and at most 0.20 eV), and the change in the work of separation by 0.05 eV on average (5% of the mean size, and at most 0.39 eV). Harder searches on other potentials found a form over 0.05 eV lower, in the bulk or at the boundary, in none of 40 random cases, and on the faces in 1 of 40.", "lab_check": "This sort missed its lab check, of segregation energies in metals. Differences between guests' enthalpies in one metal were off by 0.43 eV, or 139% of their measured size. The median of three of our higher-energy boundaries stood for a polycrystal. Ours is the lowest site's energy at 0 K, while a measurement is made hot, and averages over many sites.", "clean_boundary": {"method": "r²SCAN", "crystal": "fcc", "sigma": 5, "disorientation_deg": 36.87, "energy_J_m2": 0.972, "excess_volume_A": 0.33, "work_of_separation_J_m2": 2.82, "roomiest_hole_radius_A": 2.03, "roomiest_hole_radius_in_the_bulk_A": 1.79, "repeat_in_coincidence_cells": 1, "found_by": "A search of 1,189 trials on interatomic potentials, ranked by the learned PET-MAD, varied the grains' slide, the boundary's number of atoms and its repeat, at the crystal's composition. r²SCAN relaxed the lowest candidates, and this is the lowest of those that ended soundly, or the simplest that ties with it."}, "in_the_perfect_crystal": [{"form": "interstitial", "r²SCAN": {"nearest_site_of_the_clean_cell_A": 1.79, "guest_to_neighbours_A": {"Cu": [1.83, 1.83, 1.83, 1.83, 1.83, 1.83]}, "guest_Voronoi_volume_A3": 6.1, "largest_move_of_the_host_A": 0.04, "guest_Bader_charge_e": -0.28}}, {"form": "interstitial", "r²SCAN": {"nearest_site_of_the_clean_cell_A": 1.55, "guest_to_neighbours_A": {"Cu": [1.64, 1.64, 1.64, 1.64]}, "guest_Voronoi_volume_A3": 7.0, "largest_move_of_the_host_A": 0.09, "guest_Bader_charge_e": -0.3, "above_the_lowest_eV": 0.21}}], "at_the_boundary": [{"form": "interstitial, on the plane", "such_places_per_nm2": 4.95, "r²SCAN": {"nearest_site_of_the_clean_cell_A": 1.66, "guest_to_neighbours_A": {"Cu": [1.77, 1.78, 1.79, 1.79, 1.81]}, "guest_Voronoi_volume_A3": 7.3, "largest_move_of_the_host_A": 0.15, "guest_Bader_charge_e": -0.29, "segregation_energy_eV": -0.23}}, {"form": "interstitial, on the plane", "such_places_per_nm2": 4.95, "r²SCAN": {"nearest_site_of_the_clean_cell_A": 1.71, "guest_to_neighbours_A": {"Cu": [1.74, 1.75, 1.88, 1.89, 2.17]}, "guest_Voronoi_volume_A3": 7.0, "largest_move_of_the_host_A": 0.07, "guest_Bader_charge_e": -0.28, "segregation_energy_eV": -0.22}}, {"form": "interstitial, 1.0 Å from the plane", "such_places_per_nm2": 9.89, "r²SCAN": {"nearest_site_of_the_clean_cell_A": 1.74, "guest_to_neighbours_A": {"Cu": [1.78, 1.81, 1.81, 1.82, 1.99]}, "guest_Voronoi_volume_A3": 7.8, "largest_move_of_the_host_A": 0.12, "guest_Bader_charge_e": -0.27, "segregation_energy_eV": -0.21}}, {"form": "interstitial, on the plane", "such_places_per_nm2": 9.89, "r²SCAN": {"nearest_site_of_the_clean_cell_A": 1.61, "guest_to_neighbours_A": {"Cu": [1.68, 1.68, 1.69]}, "guest_Voronoi_volume_A3": 8.3, "largest_move_of_the_host_A": 0.08, "guest_Bader_charge_e": -0.25, "segregation_energy_eV": -0.15}}, {"form": "interstitial, 1.3 Å from the plane", "such_places_per_nm2": 19.79, "r²SCAN": {"nearest_site_of_the_clean_cell_A": 1.51, "guest_to_neighbours_A": {"Cu": [1.69, 1.73, 1.74, 1.76]}, "guest_Voronoi_volume_A3": 8.0, "largest_move_of_the_host_A": 0.25, "guest_Bader_charge_e": -0.29, "segregation_energy_eV": -0.13}}, {"form": "in place of Cu, 1.0 Å from the plane", "such_places_per_nm2": 9.89, "r²SCAN": {"site_without_the_guest": {"neighbours": "10 Cu at a mean 2.49 Å", "Voronoi_volume_A3": 11.9}, "guest_off_that_site_A": 1.14, "guest_to_neighbours_A": {"Cu": [1.71, 1.78, 1.84, 2.07]}, "guest_Voronoi_volume_A3": 9.9, "largest_move_of_the_host_A": 0.43, "guest_Bader_charge_e": -0.29, "segregation_energy_eV": 0.32}}], "lowest_form": {"segregation_energy_eV": {"r²SCAN": -0.23, "PBEsol": -0.21, "RPBE": -0.19}, "agreement": "The methods agree on the sign. In r²SCAN, PBEsol and RPBE the boundary binds the guest. They span 0.04 eV, or 17% of the largest."}, "cohesion": {"method": "The cell is parted at the weakest cut that was found for the clean boundary (others may be as weak) by 13 Å of vacuum, with a dipole correction, and relaxed. The change in the work of separation is the guest's energy on the faces less that in its lowest form at the boundary (Rice and Wang's measure), so a positive one strengthens it and a negative one embrittles it. This is ideal brittle parting, with no plasticity, and it matters only as far as the guest gathers there. r²SCAN relaxed 8 of the potential's forms on the faces.", "lab_check": "This sort passed its lab check, of the sign of a guest's effect on cohesion in metals. Most of those measurements are loose, and the size of the change is unchecked.", "with_the_guest_in_its_lowest_form_on_or_just_under_either_face": {"form": "added, 0.6 Å beyond the outermost plane of a face", "r²SCAN": {"guest_to_neighbours_A": {"Cu": [1.7, 1.81, 1.82]}, "largest_move_of_the_host_A": 0.11, "guest_Bader_charge_e": -0.32, "change_in_work_function_eV": 0.03, "segregation_energy_eV": -0.73}, "change_in_work_of_separation_eV_per_guest": {"r²SCAN": -0.49, "PBEsol": -0.43, "RPBE": -0.4}, "at_this_coverage": {"r²SCAN": {"J_m2": -0.1, "percent_of_the_clean_work": -3.4}}, "agreement": "The methods agree on the sign. In r²SCAN, PBEsol and RPBE it lowers the work of separation of the boundary. They span 0.09 eV, or 18% of the largest."}, "with_the_guest_left_where_that_cut_finds_it": "the same form"}, "structure": {"about": "The lowest form at the boundary, relaxed in r²SCAN, in Å, from the guest outwards. The boundary is normal to z.", "cell": [[7.151, 5.654, 0.0], [-7.151, 5.654, 0.0], [0.0, 0.0, 23.268]], "atoms": "H 0.00 0.00 0.00; Cu 0.00 -0.70 -1.63; Cu 0.00 -0.70 1.63; Cu 1.78 -0.16 0.00; Cu -1.78 -0.15 0.00; Cu 0.00 1.81 0.01; Cu 1.80 1.03 -2.12; Cu -1.81 1.03 -2.13; Cu 1.81 1.03 2.13; Cu -1.81 1.03 2.13; Cu 1.80 -2.42 -1.15; Cu -1.80 -2.42 -1.15; Cu 1.80 -2.42 1.15; Cu -1.80 -2.42 1.15; Cu 0.00 2.68 -2.70; Cu 0.00 2.68 2.71; Cu 0.00 0.45 -3.84; Cu 0.00 0.45 3.85; Cu -1.81 3.25 -1.15; Cu 1.80 3.26 -1.15; Cu -1.80 3.26 1.15; Cu 1.80 3.26 1.16; Cu 3.57 1.66 0.00; Cu -3.57 1.66 0.00; Cu 1.79 -1.23 -3.30; Cu 3.56 -0.68 -1.56; Cu -1.79 -1.23 -3.30; Cu 3.56 -0.68 1.56; Cu -3.57 -0.67 -1.56; Cu -3.57 -0.67 1.56; Cu 1.79 -1.23 3.30; Cu -1.79 -1.23 3.30; Cu 0.00 -3.98 0.00; Cu 0.00 -2.98 -2.71; Cu 0.00 -2.98 2.71; Cu 0.00 4.97 -1.56; Cu 1.78 2.14 -4.40; Cu 0.00 4.97 1.57; Cu -1.79 2.14 -4.40; Cu 1.79 2.14 4.41; Cu -1.79 2.14 4.41; Cu 3.58 2.69 -2.72; Cu -3.58 2.68 -2.72; Cu -3.58 2.69 2.73; Cu 3.58 2.69 2.73; Cu 3.58 0.44 -3.84; Cu -3.58 0.44 -3.84; Cu 3.58 0.44 3.84; Cu -3.58 0.44 3.84; Cu 0.00 -1.82 -4.97; Cu 0.00 -1.82 4.98; Cu 5.36 -0.16 0.00; Cu -5.36 -0.16 0.00; Cu 1.79 -0.12 -5.54; Cu -1.79 -0.12 -5.54; Cu 1.78 -0.12 5.55; Cu -1.79 -0.12 5.55; Cu 5.36 1.01 -2.11; Cu 5.36 1.01 2.11; Cu -5.36 1.01 -2.11; Cu -5.36 1.01 2.11; Cu 1.78 -3.52 -4.40; Cu -1.79 -3.52 -4.40; Cu 1.78 -3.52 4.40; Cu -1.79 -3.52 4.40; Cu 0.00 3.83 -4.97; Cu 0.00 3.83 4.98; Cu 0.00 1.57 -6.10; Cu 0.00 1.57 6.11; Cu 3.57 -1.82 -4.98; Cu -3.58 -1.82 -4.98; Cu 3.57 -1.82 4.99; Cu -3.58 -1.82 4.99; Cu 5.36 -1.23 -3.29; Cu 5.36 -1.23 3.30; Cu -5.36 -1.23 -3.29; Cu -5.36 -1.23 3.30; Cu 0.00 -5.21 -3.83; Cu 0.00 -5.21 3.84; Cu 3.57 1.57 -6.10; Cu -3.58 1.57 -6.10; Cu 3.57 1.57 6.10; Cu -3.58 1.57 6.10; Cu -0.01 -0.69 -7.24; Cu -0.01 -0.69 7.25; Cu 1.78 -2.39 -6.66; Cu -1.79 -2.39 -6.66; Cu 1.78 -2.39 6.67; Cu -1.79 -2.39 6.67; Cu -0.01 -4.09 -6.10; Cu 0.00 -4.09 6.10; Cu 1.78 3.27 -6.66; Cu -1.79 3.27 -6.66; Cu 1.78 3.27 6.67; Cu -1.79 3.27 6.67; Cu 5.36 -0.12 -5.54; Cu 5.36 -0.12 5.55; Cu -5.37 -0.12 -5.54; Cu -5.37 -0.12 5.55; Cu 1.78 1.00 -7.81; Cu -1.79 1.00 -7.81; Cu 1.78 1.00 7.81; Cu -1.79 1.00 7.81; Cu 3.57 -0.69 -7.24; Cu -3.58 -0.69 -7.24; Cu 3.57 -0.69 7.25; Cu -3.58 -0.69 7.25; Cu -0.01 2.68 -8.34; Cu -0.01 2.68 8.35; Cu -0.01 4.96 -7.24; Cu -0.01 4.96 7.25; Cu -0.01 -2.98 -8.34; Cu -0.01 -2.97 8.35; Cu 1.78 -1.23 -8.93; Cu -1.79 -1.23 -8.93; Cu 1.78 -1.23 8.93; Cu -1.79 -1.23 8.93; Cu 3.57 2.68 -8.34; Cu -3.58 2.68 -8.34; Cu 3.57 2.68 8.35; Cu -3.58 2.68 8.35; Cu 5.36 1.00 -7.80; Cu 5.36 1.00 7.81; Cu -5.37 1.00 -7.80; Cu -5.37 1.00 7.81; Cu -0.01 0.43 -9.53; Cu -0.01 0.43 9.54; Cu 3.57 0.43 -9.53; Cu -3.58 0.43 -9.53; Cu 3.57 0.43 9.54; Cu -3.58 0.43 9.54; Cu 1.78 2.13 -10.07; Cu -1.80 2.13 -10.07; Cu 1.78 2.13 10.07; Cu -1.80 2.13 10.07; Cu 5.36 -1.23 -8.93; Cu -5.37 -1.23 -8.93; Cu 5.36 -1.23 8.94; Cu -5.37 -1.23 8.94; Cu -0.01 -1.80 -10.48; Cu -0.01 -1.80 10.49; Cu 1.78 -3.53 -10.07; Cu -1.80 -3.53 -10.07; Cu 1.78 -3.53 10.07; Cu -1.80 -3.53 10.07; Cu -0.01 -5.23 -9.53; Cu -0.01 -5.23 9.54; Cu -0.01 3.85 -10.48; Cu -0.01 3.85 10.49; Cu 3.57 -1.80 -10.48; Cu -3.58 -1.80 -10.48; Cu 3.57 -1.80 10.49; Cu -3.58 -1.80 10.49; Cu -0.01 1.62 -11.63; Cu 1.78 -0.22 -11.63; Cu -1.80 -0.22 -11.63; Cu 3.57 1.62 -11.63; Cu -3.58 1.62 -11.63; Cu -0.01 -4.04 -11.63; Cu 5.36 -0.22 -11.63; Cu -5.37 -0.22 -11.63"}, "run_times": ["relaxations with the learned potential PET-MAD, which propose the guest's sites, 3 runs (108 to 160 atoms): 102 to 330 s each on 16 vCPUs (AMD EPYC, Intel Xeon).", "r²SCAN relaxation, 5 runs (108 to 160 atoms): 88 to 174 s each on 8 vCPUs (AMD EPYC).", "r²SCAN single point, with a search for lower electronic states, in the DFT code, 6 runs (108 to 161 atoms): 36 to 81 s each on one H200.", "r²SCAN single point, with a search for lower electronic states, in the DFT code, 2 runs (109 atoms): 390 to 593 s each on 16 vCPUs (AMD EPYC, Intel Xeon).", "PBEsol stresses of the perfect crystal, for its lattice, in the DFT code (1 atoms): 4 s on 16 vCPUs (AMD EPYC).", "PBEsol single point, with a search for lower electronic states, in the DFT code, 3 runs (108 to 160 atoms): 22 to 31 s each on one H200.", "RPBE stresses of the perfect crystal, for its lattice, in the DFT code (1 atoms): 5 s on 16 vCPUs (AMD EPYC).", "RPBE single point, with a search for lower electronic states, in the DFT code, 4 runs (109 to 161 atoms): 28 to 42 s each on one H200.", "RPBE single point, with a search for lower electronic states, in the DFT code, 2 runs (108 to 160 atoms): 30 to 41 s each on one H100.", "r²SCAN relaxation, 12 runs (160 to 161 atoms): 10 to 21 s each on one H200.", "r²SCAN relaxation, 7 runs (160 to 161 atoms): 10 to 19 s each on one H100.", "r²SCAN single point, with a search for lower electronic states, in the DFT code, 4 runs (160 to 161 atoms): 61 to 76 s each on one H100.", "PBEsol single point, with a search for lower electronic states, in the DFT code, 3 runs (160 to 161 atoms): 37 to 51 s each on one H100."]}